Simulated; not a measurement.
{"property": "segregation of a dopant, solute or vacancy to a planar fault", "host": "NiAl", "host_structure": "B2", "fault": "antiphase boundary on (1 1 2), with a shift of 1/2[1 1 -1]", "guest": "Ga on a site of Ni", "series": ["Guests on sites of Ni at the antiphase boundary on (1 1 2), with a shift of 1/2[1 1 -1] in B2 NiAl"], "definition": "A segregation energy is that of the cell with the guest at a site, less that with it at the reference, 12.3 Å from the fault's middle. A negative one means that the fault binds the guest.", "method": "r²SCAN, with plane waves and PAW, in a fixed periodic cell of 168 sites, in which the faults lie 25 Å apart and the guest 8.1 Å from its images. The learned potential PET-MAD, which knows no charge, relaxed 15 starts, with the guest or its neighbours pushed off each site. r²SCAN relaxed every atom, from each ideal site and from a form off it, keeping each start's symmetry. The plane waves faded out smoothly about a cutoff of 480 eV, with Gaussian smearing of 0.2 eV, and energies are taken to zero width. It was relaxed on 3×3×1 k-points, and its energy is on 9×7×2. The DFT code's search for lower electronic states ran on each final structure, on the coarser mesh, and included magnetic ones. PBEsol and RPBE repeated the main sites as single points on r²SCAN's structures, at 360 and 360 eV. The structures were scaled by 0.999 for PBEsol and 1.018 for RPBE, which brings the pure host to that functional's own volume. There is no spin–orbit coupling, and no vibration or temperature. Neighbours are listed out to 3.03 Å, or to 1.22 times the nearest one's distance if that is more.", "known_errors": "These segregation energies haven't been checked against measurements. Wider or longer cells, or denser k-meshes, moved the energies of ten substitutional solutes in nonmagnetic elemental metals by 0.005 eV (5%) on average, and at most by 0.02. Larger cells weren't tried in compounds. A search with three times the starts and no symmetry changed one of 13 cases drawn at random, none of them an interstitial, by over 0.01 eV. That was Ni in TiN, by 0.06, which can leave its site in several directions. A metal's expansion is an estimate, corrected by the finer mesh's stress and a guessed stiffness, and can differ by 0.05 Å from its relaxed structure's.", "segregation_energy_on_the_site_nearest_the_fault's_middle_eV": {"r2SCAN": -0.96, "PBEsol": -0.94, "RPBE": -0.872}, "agreement": "The methods agree on the sign. They span 0.088, or 10% of their mean size.", "sites": [{"height_ang": -0.52, "segregation_energy_eV": {"r2SCAN": -0.96, "PBEsol": -0.94, "RPBE": -0.872}, "r2SCAN": {"without_the_guest": {"neighbours_ang": "2 Al at 2.458, 1 Al at 2.471, 1 Al at 2.496, 1 Ni at 2.552, 1 Al at 2.602, 2 Ni at 2.605, 2 Al at 2.738, 1 Ni at 2.805, 1 Al at 2.982", "bader_charge_e": -1.52}, "neighbours_ang": "1 Ni at 2.402, 2 Ni at 2.462, 1 Al at 2.547, 2 Al at 2.647, 1 Al at 2.658, 1 Al at 2.777, 2 Al at 2.853, 1 Al at 2.864, 1 Ni at 2.905", "move_off_the_site_ang": 0.18, "bader_charge_e": -0.74, "segregation_on_the_coarser_mesh_eV": -0.969}}, {"height_ang": -1.81, "segregation_energy_eV": {"r2SCAN": -0.353, "PBEsol": -0.356, "RPBE": -0.352}, "r2SCAN": {"without_the_guest": {"neighbours_ang": "3 Al at 2.423, 1 Al at 2.448, 2 Al at 2.476, 1 Al at 2.513, 1 Ni at 2.552, 2 Ni at 2.800, 1 Ni at 2.851", "bader_charge_e": -1.92}, "neighbours_ang": "1 Ni at 2.391, 3 Al at 2.540, 2 Al at 2.614, 1 Al at 2.650, 1 Al at 2.658, 2 Ni at 2.862, 2 Ni at 2.894, 1 Ni at 2.983", "move_off_the_site_ang": 0.19, "bader_charge_e": -1.12, "segregation_on_the_coarser_mesh_eV": -0.376}}, {"height_ang": -2.9, "segregation_energy_eV": {"r2SCAN": -0.074}, "r2SCAN": {"without_the_guest": {"neighbours_ang": "1 Al at 2.462, 1 Al at 2.468, 2 Al at 2.483, 3 Al at 2.491, 1 Al at 2.513, 2 Ni at 2.800, 1 Ni at 2.805, 1 Ni at 2.880, 2 Ni at 2.900", "bader_charge_e": -1.84}, "neighbours_ang": "1 Al at 2.552, 2 Al at 2.562, 1 Ni at 2.581, 2 Al at 2.594, 2 Al at 2.638, 2 Ni at 2.660, 1 Al at 2.701, 2 Ni at 2.990, 1 Ni at 3.034", "move_off_the_site_ang": 0.16, "segregation_on_the_coarser_mesh_eV": -0.08}}, {"height_ang": -11.11, "segregation_energy_eV": {"r2SCAN": -0.012}, "r2SCAN": {"without_the_guest": {"neighbours_ang": "6 Al at 2.479, 2 Al at 2.482, 5 Ni at 2.864, 1 Ni at 2.869", "bader_charge_e": -1.94}, "neighbours_ang": "2 Al at 2.567, 5 Al at 2.585, 1 Al at 2.590, 4 Ni at 2.839, 1 Ni at 2.847, 1 Ni at 2.860", "move_off_the_site_ang": 0.0, "bader_charge_e": -1.26, "segregation_on_the_coarser_mesh_eV": -0.02}}, {"height_ang": -12.29, "role": "the reference", "stands_at_eV": 0.0, "r2SCAN": {"without_the_guest": {"neighbours_ang": "8 Al at 2.480, 6 Ni at 2.864", "bader_charge_e": -1.94}, "neighbours_ang": "2 Al at 2.567, 4 Al at 2.584, 2 Al at 2.589, 4 Ni at 2.840, 2 Ni at 2.850", "move_off_the_site_ang": 0.0, "bader_charge_e": -1.27}}], "relaxation_volume_at_the_reference_from_the_cell's_pressure_r2SCAN_ang3": 6.3, "clean_fault_r2SCAN": {"energy_mJ_per_m2": 826, "expansion_along_the_normal_ang": 0.14, "volume_for_each_site_ang3": 11.81}, "perfect_crystal_r2SCAN": {"space_group": "Pm-3m (221)", "unstrained_cell_to_which_the_indices_refer": {"a_ang": 2.864, "b_ang": 2.864, "c_ang": 2.864, "alpha": 90.0, "beta": 90.0, "gamma": 90.0}, "bulk_modulus_at_fixed_shape_and_sites_GPa": 176}, "structures_r2SCAN": {"about": "The atoms are those nearest the guest, in Å from it, with z along the fault's normal.", "cell_ang": [[8.1, 0.0, 0.0], [0.0, 9.921, 0.0], [-2.025, -2.5, 24.695]], "at_a_height_of_-0.52_ang": ["Ga 0.000 0.000 0.000", "Ni 0.000 -0.836 2.252", "Ni 2.008 1.003 1.009", "Ni -2.008 1.003 1.011", "Al -0.001 2.531 -0.282", "Al 2.103 -0.720 -1.438", "Al -2.102 -0.721 -1.439", "Al 0.000 -2.648 -0.234", "Al 0.000 0.909 -2.624", "Al 2.116 -1.516 1.169", "Al -2.116 -1.515 1.169", "Al 0.000 1.676 2.323", "Ni 0.001 -1.560 -2.450", "Ni -2.004 1.751 -1.449", "Ni 2.003 1.753 -1.449", "Al 2.010 0.062 3.435", "Al -2.010 0.062 3.435", "Ni 2.005 -3.191 -1.436", "Ni -2.005 -3.193 -1.436", "Al 0.000 -3.334 2.302", "Ni 4.052 -0.189 -0.091", "Al 2.059 3.489 1.148", "Al -2.059 3.490 1.148", "Ni 0.000 3.377 -2.545", "Ni 2.018 0.070 -3.736", "Ni -2.017 0.069 -3.737", "Ni 2.031 -3.952 1.026", "Ni -2.032 -3.951 1.027"], "at_the_reference": ["Ga 0.000 0.000 0.000", "Al 0.000 -2.567 -0.002", "Al 0.000 2.567 0.002", "Al -2.106 -0.868 -1.222", "Al -2.105 0.868 1.222", "Al 2.105 -0.868 -1.222", "Al 2.106 0.868 1.222", "Al 0.000 0.853 -2.444", "Al 0.000 -0.853 2.444", "Ni -2.013 -1.628 1.167", "Ni -2.013 1.628 -1.167", "Ni 2.013 -1.628 1.167", "Ni 2.013 1.628 -1.167", "Ni 0.000 -1.642 -2.330", "Ni 0.000 1.642 2.330", "Ni 0.000 3.302 -2.345", "Ni 0.000 -3.302 2.345", "Ni 4.050 0.000 0.000", "Ni -2.026 -3.317 -1.180", "Ni 2.026 3.317 1.180", "Ni -2.027 3.317 1.181", "Ni 2.027 -3.317 -1.181", "Ni -2.026 -0.014 -3.525", "Ni -2.027 0.014 3.525", "Ni 2.027 -0.014 -3.525", "Ni 2.026 0.014 3.525"]}, "run_times": ["r²SCAN relaxation of the perfect crystal, in the DFT code (2 atoms): 16 s on 8 vCPUs (AMD EPYC).", "a search of a boundary's structures on the learned potential PET-MAD (42 atoms): 54 s on 16 vCPUs (AMD EPYC).", "r²SCAN relaxation of a fault, with single points of it and of the perfect crystal, in the DFT code (42 atoms): 952 s on 16 vCPUs (AMD EPYC).", "a search of a guest's sites and forms on the learned potential PET-MAD (168 atoms): 71 s on 16 vCPUs (AMD EPYC).", "r²SCAN runs of the wide cell without a guest, in the DFT code, 2 runs (168 atoms): 310 to 805 s each on 16 vCPUs (AMD EPYC 9R45, Intel Xeon 6975P-C).", "r²SCAN relaxation and single point of a guest at one site, in the DFT code, 10 runs (168 atoms): 1,158 to 2,210 s each on 32 vCPUs (AMD EPYC 9755, Intel Xeon).", "PBEsol search for the perfect crystal's volume, in the DFT code (2 atoms): 5 s on 8 vCPUs (AMD EPYC).", "PBEsol single points on r²SCAN's structures, in the DFT code, 3 runs (168 atoms): 655 to 975 s each on 16 vCPUs (AMD EPYC, Intel Xeon, Intel Xeon 6975P-C).", "RPBE search for the perfect crystal's volume, in the DFT code (2 atoms): 7 s on 8 vCPUs (AMD EPYC).", "RPBE single points on r²SCAN's structures, in the DFT code (168 atoms): 730 s on 16 vCPUs (Intel Xeon 6975P-C).", "RPBE single points on r²SCAN's structures, in the DFT code, 2 runs (168 atoms): 27 to 28 s each on one H100."]}